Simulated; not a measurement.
{"material": "I4₁/a BaWO₄(101) on Pbca HfO₂(010)", "family": "junctions of semiconductors and insulators", "design": {"substrate": "HfO2 Pbca", "film": "BaWO4", "fit": 1}, "method": "One abrupt interface between two stoichiometric slabs in vacuum, at 0 K, with the film strained to the substrate. Indices are on the axes of each space group's standard setting. Each crystal was relaxed beforehand in r²SCAN+rVV10 in VASP. The learned potential PET-MAD ranked its faces and endings, and with D3 chose the arrangement, and but for magnetic metals and some other magnets set the film's thinning and inner displacements and each slab's far face, which DFT holds as they are. r²SCAN+rVV10 in our DFT code (PAW, 480 eV, dipole correction) relaxed up to 6 Å on each side of the interface, and the same atoms of each slab alone, for up to three pairs of endings. The values are those of the pair with the highest work of separation less the cost of its two cuts, which is the potential's less what the bare slabs gain in DFT. Band edges are those of the unstrained bulk crystals in HSE06, plus any spin–orbit shift from r²SCAN in VASP, lined up by the atoms' potentials in each slab's middle, and followed to the interface along any field there.", "check_against_measurements": {"summary": "The valence offsets were compared with published measurements on 103 pairs, whatever face was measured, and the conduction offsets on 40, many of them derived from measured gaps. They were 0.91 and 0.93 eV off (root mean square). Half of the valence offsets were within 0.38 eV, but 19 missed by over 1 eV, and the worst by 3.9 eV. Sorted afterwards, those with a face that is said to be made neutral by a partly filled plane, or with a warning of a field, did no better than predicting no change, and those with a gap of over 6 eV were about 1.2 eV off. The work and the dipole are unchecked. About a fifth of the library was added after this comparison: most of its magnets, ordered alloys and semimetals, every crystal of over 24 atoms, and those with Pr, Nd or a noble gas.", "properties": {"valence offset": {"bar": "missed, with a mean error in a change of 0.92 eV, against a bar of 0.35 and 1.76 for predicting no change", "least_change_taken_as_resolved": "0.95 eV"}, "conduction offset": {"bar": "missed, with a mean error in a change of 0.70 eV, against a bar of 0.35 and 1.42 for predicting no change", "least_change_taken_as_resolved": "0.95 eV"}}}, "known_limit": "Our DFT code often warns that a k-mesh, which is shifted off Γ, lacks the crystal's symmetry. For 107 bulk crystals with that warning, the HSE06 gaps were within 0.1 eV of VASP's. Its effect on the slabs is untested.", "warnings": ["Nothing tests how far the two crystals would react in time, or whether this interface could be grown. Other faces, endings or oxygen contents can give very different values."], "caution": "Some of these results are doubtful; see the notes after them.", "substrate": {"formula": "HfO2", "space_group": "Pbca", "lattice_lengths_A": [5.037, 9.968, 5.214], "face": "(010)", "cells_in_the_ending": 1, "outer_planes_before_relaxing": "O₂, Hf₂ at 0.9 Å, O₂ at 1.8 Å, O₂ at 2.3 Å", "on_the_relaxed_bare_face": "each element's outermost atom lies at a depth of 0.0 Å for O and 1.0 Å for Hf", "hse06_gap_eV": 6.01, "r2scan_rvv10_gap_without_spin_orbit_coupling_eV": 4.88, "spin_orbit_coupling_included": true, "bare_ionisation_energy_eV": 8.65, "bare_electron_affinity_eV": 2.64}, "film": {"formula": "BaWO4", "space_group": "I4_1/a", "lattice_lengths_A": [5.609, 5.609, 12.56], "face": "(101)", "cells_in_the_ending": 1, "outer_planes_before_relaxing": "BaO, O at 0.5 Å, O at 1.0 Å, WO at 1.4 Å", "on_the_relaxed_bare_face": "each element's outermost atom lies at a depth of 0.0 Å for O, 0.1 Å for Ba and 1.1 Å for W", "note": "The lattice lengths are the unstrained crystal's, and the bare levels the strained film's.", "hse06_gap_eV": 6.22, "r2scan_rvv10_gap_without_spin_orbit_coupling_eV": 5.19, "spin_orbit_coupling_included": true, "bare_ionisation_energy_eV": 6.72, "bare_electron_affinity_eV": 0.51}, "fit": "2 cells of BaWO₄(101) on 3 of HfO₂(010), with [1-1-1] along [10-1], in 78.8 Å² and 240 atoms; the film is strained by +4.7% and −2.5% in the plane and −0.8% along its normal", "values": {"valence_offset_eV": -0.92, "conduction_offset_eV": -0.71, "work_of_separation_J_per_m2": 1.2, "shortest_distance_across_A": 2.03, "interface_dipole_eV": -2.85, "alignment": "staggered (type II), with the lower conduction edge in BaWO₄ and the higher valence edge in HfO₂"}, "standard_errors": {}, "definitions": {"valence_offset_eV": "The film's valence edge less the substrate's.", "conduction_offset_eV": "The film's conduction edge less the substrate's.", "work_of_separation_J_per_m2": "The energy to part the interface into two relaxed slabs, with the film still strained.", "shortest_distance_across_A": "The shortest distance between an atom of the substrate and one of the film.", "interface_dipole_eV": "How far joining raises the film's levels against the substrate's, from where a common vacuum level puts them."}, "search": ["the learned potential PET-MAD, with D3's dispersion, relaxed 32 placings, and has a work of separation of 1.19 J/m² for this one", "HfO₂ ends, before relaxing and in one cell of its face, in O₂, Hf₂ at 0.9 Å, O₂ at 1.8 Å, O₂ at 2.3 Å", "BaWO₄ ends, before relaxing and in one cell of its face, in BaO, O at 0.5 Å, O at 1.0 Å, WO at 1.4 Å"], "other_endings": [], "bonding": "shortest distance across 2.03 Å (W–O, the film's atom first); contacts within 1.17 times their covalent radii and 0.7 Å of both atoms' shortest: W–O 2.5 per nm² at 2.03–2.15 Å, O–Hf 5.1 per nm² at 2.10–2.19 Å, Ba–O 5.1 per nm² at 2.45–2.89 Å", "structure": {"cell_A": [[5.037, 5.214, 0.0], [-10.074, 5.214, 0.0], [0.0, 0.0, 53.76]], "symbols": "O O Hf Hf O O O O Hf Hf O O O O Hf Hf O O O O Hf Hf O O O O Hf Hf O O O O Hf Hf O O O O Hf Hf O O O O Hf Hf O O O O Hf Hf O O O O Hf Hf O O O O Hf Hf O O O O Hf Hf O O O O Hf Hf O O O O Hf Hf O O O O Hf Hf O O O O Hf Hf O O O O Hf Hf O O O O Hf Hf O O O O Hf Hf O O O O Hf Hf O O O O Hf Hf O O O O Hf Hf O O O O Hf Hf O O O O Hf Hf O O Ba O O O W O O W O O O Ba Ba O O O W O O W O O O Ba Ba O O O W O O W O O O Ba Ba O O O W O O W O O O Ba Ba O O O W O O W O O O Ba Ba O O O W O O W O O O Ba Ba O O O W O O W O O O Ba Ba O O O W O O W O O O Ba", "substrate_atoms": 144, "positions_from_the_learned_potential_A": [[-5.5, 4.41, 6.87], [-2.98, 8.63, 6.86], [-1.35, 8.16, 7.87], [-8.9, 4.88, 7.87], [-2.55, 6.41, 8.68], [-5.07, 6.62, 8.68], [-7.52, 3.92, 9.29], [-5.0, 3.9, 9.29], [-3.77, 7.59, 10.13], [-1.25, 5.45, 10.13], [-4.4, 5.87, 11.07], [-1.88, 7.16, 11.07], [-6.9, 4.57, 11.89], [-4.38, 8.46, 11.89], [-1.23, 8.0, 12.83], [-8.79, 5.03, 12.83], [-0.01, 6.46, 13.74], [-2.53, 6.58, 13.74], [-5.02, 9.19, 14.21], [-2.51, 9.06, 14.21], [-3.81, 7.64, 15.12], [-1.29, 5.4, 15.12], [-3.18, 5.86, 16.06], [-0.66, 7.18, 16.06], [-5.7, 4.57, 16.88], [-3.18, 8.47, 16.88], [-1.29, 8.0, 17.81], [-8.84, 5.03, 17.81], [-2.51, 6.46, 18.73], [-5.02, 6.58, 18.73], [-7.57, 3.97, 19.19], [-5.05, 3.85, 19.19], [-3.75, 7.64, 20.11], [-1.23, 5.4, 20.11], [-4.37, 5.85, 21.03], [-1.88, 7.17, 21.06], [-6.91, 4.55, 21.84], [-4.4, 8.49, 21.84], [-1.25, 8.01, 22.81], [-8.76, 5.04, 22.8], [0.01, 6.49, 23.71], [-2.48, 6.52, 23.75], [-5.05, 9.26, 24.13], [-2.52, 9.05, 24.17], [-3.86, 7.65, 25.06], [-1.46, 5.42, 25.29], [-3.12, 6.16, 26.18], [-0.29, 6.71, 26.27], [-5.5, 9.62, 6.87], [2.06, 3.42, 6.86], [-6.38, 8.16, 7.87], [1.17, 4.88, 7.87], [-7.59, 6.41, 8.68], [-0.03, 1.41, 8.68], [2.56, 3.92, 9.29], [-5.0, 9.11, 9.29], [1.27, 2.38, 10.13], [-6.28, 5.45, 10.13], [0.63, 0.66, 11.07], [-6.92, 7.16, 11.07], [3.17, 4.57, 11.89], [0.65, 3.25, 11.89], [-6.27, 8.0, 12.83], [1.29, 5.03, 12.83], [-5.05, 6.46, 13.74], [-7.57, 6.58, 13.74], [0.01, 3.97, 14.21], [2.53, 3.85, 14.21], [1.23, 2.42, 15.12], [-6.33, 5.4, 15.12], [-8.22, 5.86, 16.06], [-5.7, 7.18, 16.06], [4.37, 4.57, 16.88], [1.86, 3.25, 16.88], [-6.33, 8.0, 17.81], [1.23, 5.03, 17.81], [-7.54, 6.46, 18.73], [0.01, 1.36, 18.73], [2.51, 3.97, 19.19], [-5.05, 9.06, 19.19], [1.29, 2.42, 20.11], [-6.27, 5.4, 20.11], [0.64, 0.66, 21.06], [-6.91, 7.17, 21.05], [3.13, 4.54, 21.85], [0.63, 3.26, 21.86], [-6.27, 8.03, 22.79], [1.23, 4.98, 22.82], [-5.0, 6.47, 23.62], [-7.52, 6.56, 23.69], [-0.04, 3.99, 24.27], [2.51, 3.86, 24.26], [1.3, 2.34, 25.19], [-6.28, 5.48, 25.08], [-8.0, 5.93, 26.11], [-5.66, 7.17, 25.91], [-0.46, 4.41, 6.87], [-2.98, 3.42, 6.86], [-1.35, 2.94, 7.87], [-3.86, 4.88, 7.87], [2.49, 6.41, 8.68], [-0.03, 6.62, 8.68], [-2.48, 3.92, 9.29], [0.04, 3.9, 9.29], [-3.77, 2.38, 10.13], [3.79, 5.45, 10.13], [0.63, 5.87, 11.07], [-1.88, 1.95, 11.07], [-1.86, 4.57, 11.89], [-4.38, 3.25, 11.89], [-1.23, 2.79, 12.83], [-3.75, 5.03, 12.83], [-0.01, 1.24, 13.74], [-2.53, 1.36, 13.74], [-5.02, 3.97, 14.21], [-2.51, 3.85, 14.21], [-3.81, 2.42, 15.12], [3.75, 5.4, 15.12], [1.86, 5.86, 16.06], [-0.66, 1.96, 16.06], [-0.66, 4.57, 16.88], [-3.18, 3.25, 16.88], [-1.29, 2.79, 17.81], [-3.81, 5.03, 17.81], [2.53, 6.46, 18.73], [0.01, 6.58, 18.73], [-2.53, 3.97, 19.19], [-0.01, 3.85, 19.19], [-3.75, 2.42, 20.11], [3.81, 5.4, 20.11], [0.64, 5.87, 21.06], [-1.87, 1.96, 21.05], [-1.87, 4.57, 21.86], [-4.4, 3.26, 21.86], [-1.24, 2.84, 22.82], [-3.75, 5.0, 22.81], [0.03, 1.33, 23.73], [2.53, 6.51, 23.65], [-5.05, 3.95, 24.26], [-2.57, 3.78, 24.21], [-3.89, 2.26, 25.06], [3.73, 5.49, 24.97], [2.25, 6.17, 26.12], [-0.36, 1.62, 26.2], [-1.26, 5.05, 46.78], [-3.86, 5.75, 46.9], [0.89, 6.43, 46.65], [-6.6, 3.51, 46.04], [2.46, 6.45, 45.83], [-2.16, 2.97, 45.55], [-2.07, 6.33, 44.66], [-1.56, 8.02, 44.42], [-5.17, 5.63, 44.24], [-4.97, 2.71, 43.68], [-0.15, 3.78, 43.41], [-2.91, 4.29, 43.19], [0.78, 5.88, 41.93], [-1.98, 6.46, 41.74], [-2.15, 2.24, 41.44], [-4.42, 4.5, 40.97], [-3.06, 7.38, 40.66], [0.01, 3.84, 40.38], [-0.03, 7.24, 39.65], [-4.5, 3.7, 39.37], [-3.14, 6.57, 39.07], [-2.89, 3.61, 38.6], [-5.57, 4.61, 38.29], [-0.79, 5.2, 38.1], [-2.16, 1.53, 36.85], [0.11, 7.33, 36.66], [-2.57, 8.32, 36.36], [-2.32, 5.37, 35.89], [-0.97, 8.24, 35.58], [-5.45, 4.71, 35.3], [-2.97, 2.89, 34.57], [-2.4, 4.56, 34.29], [-1.05, 7.44, 33.99], [-0.8, 4.48, 33.52], [-3.48, 5.48, 33.21], [1.3, 6.06, 33.02], [-2.68, 7.73, 31.68], [-2.77, 2.73, 31.4], [-5.46, 3.96, 31.57], [-0.2, 3.97, 29.2], [-3.93, 3.88, 30.63], [-3.27, 5.49, 30.28], [-1.23, 1.63, 28.72], [-0.54, 2.95, 27.72], [-4.38, 3.13, 29.12], [1.14, 3.41, 26.99], [-1.76, 3.94, 26.85], [1.41, 5.83, 28.49], [-8.81, 5.05, 46.78], [3.7, 5.75, 46.9], [-6.67, 6.43, 46.65], [0.96, 3.51, 46.04], [-5.09, 6.45, 45.83], [-4.68, 8.18, 45.55], [0.44, 1.11, 44.66], [0.96, 2.81, 44.42], [2.39, 5.63, 44.24], [2.58, 2.71, 43.68], [-2.67, 9.0, 43.41], [-5.43, 9.5, 43.19], [-6.77, 5.88, 41.93], [0.54, 1.25, 41.74], [-4.66, 7.46, 41.44], [3.14, 4.5, 40.97], [-0.55, 2.16, 40.66], [-2.5, 9.05, 40.38], [-7.58, 7.24, 39.65], [3.06, 3.7, 39.37], [-0.62, 1.36, 39.07], [-5.41, 8.83, 38.6], [1.98, 4.61, 38.29], [-8.35, 5.2, 38.1], [-4.68, 6.74, 36.85], [-7.45, 7.33, 36.66], [-0.05, 3.11, 36.36], [-9.88, 5.37, 35.89], [1.55, 3.03, 35.58], [2.11, 4.71, 35.3], [-5.49, 8.1, 34.57], [-4.92, 9.78, 34.29], [1.47, 2.23, 33.99], [-8.36, 4.48, 33.52], [4.07, 5.48, 33.21], [-6.25, 6.06, 33.02], [-0.06, 2.6, 31.32], [-5.37, 7.81, 31.27], [2.24, 4.41, 31.1], [-7.76, 6.02, 28.78], [-6.12, 9.28, 30.55], [0.13, 0.14, 30.72], [-2.62, 8.54, 29.12], [-7.63, 4.57, 27.81], [-6.28, 8.97, 28.84], [-5.99, 4.54, 27.02], [-3.83, 8.86, 26.78], [-4.68, 6.79, 28.25]], "relaxed_positions_A": [[-5.5, 4.41, 6.87], [-2.98, 8.63, 6.86], [-1.35, 8.16, 7.87], [-8.9, 4.88, 7.87], [-2.55, 6.41, 8.68], [-5.07, 6.62, 8.68], [-7.52, 3.92, 9.29], [-5.0, 3.9, 9.29], [-3.77, 7.59, 10.13], [-1.25, 5.45, 10.13], [-4.4, 5.87, 11.07], [-1.88, 7.16, 11.07], [-6.9, 4.57, 11.89], [-4.38, 8.46, 11.89], [-1.23, 8.0, 12.83], [-8.79, 5.03, 12.83], [-0.01, 6.46, 13.74], [-2.53, 6.58, 13.74], [-5.02, 9.19, 14.21], [-2.51, 9.06, 14.21], [-3.81, 7.64, 15.12], [-1.29, 5.4, 15.12], [-3.18, 5.86, 16.06], [-0.66, 7.18, 16.06], [-5.7, 4.57, 16.88], [-3.18, 8.47, 16.88], [-1.29, 8.0, 17.81], [-8.84, 5.03, 17.81], [-2.51, 6.46, 18.73], [-5.02, 6.58, 18.73], [-7.57, 3.97, 19.19], [-5.05, 3.85, 19.19], [-3.75, 7.64, 20.11], [-1.23, 5.4, 20.11], [-4.36, 5.84, 21.03], [-1.87, 7.17, 21.05], [-6.89, 4.56, 21.85], [-4.38, 8.48, 21.84], [-1.25, 8.0, 22.8], [-8.77, 5.04, 22.79], [0.01, 6.48, 23.7], [-2.48, 6.51, 23.74], [-5.05, 9.26, 24.12], [-2.52, 9.05, 24.17], [-3.87, 7.65, 25.06], [-1.45, 5.44, 25.28], [-3.12, 6.17, 26.17], [-0.3, 6.74, 26.24], [-5.5, 9.62, 6.87], [2.06, 3.42, 6.86], [-6.38, 8.16, 7.87], [1.17, 4.88, 7.87], [-7.59, 6.41, 8.68], [-0.03, 1.41, 8.68], [2.56, 3.92, 9.29], [-5.0, 9.11, 9.29], [1.27, 2.38, 10.13], [-6.28, 5.45, 10.13], [0.63, 0.66, 11.07], [-6.92, 7.16, 11.07], [3.17, 4.57, 11.89], [0.65, 3.25, 11.89], [-6.27, 8.0, 12.83], [1.29, 5.03, 12.83], [-5.05, 6.46, 13.74], [-7.57, 6.58, 13.74], [0.01, 3.97, 14.21], [2.53, 3.85, 14.21], [1.23, 2.42, 15.12], [-6.33, 5.4, 15.12], [-8.22, 5.86, 16.06], [-5.7, 7.18, 16.06], [4.37, 4.57, 16.88], [1.86, 3.25, 16.88], [-6.33, 8.0, 17.81], [1.23, 5.03, 17.81], [-7.54, 6.46, 18.73], [0.01, 1.36, 18.73], [2.51, 3.97, 19.19], [-5.05, 9.06, 19.19], [1.29, 2.42, 20.11], [-6.27, 5.4, 20.11], [0.65, 0.66, 21.05], [-6.9, 7.17, 21.04], [3.14, 4.55, 21.85], [0.64, 3.25, 21.87], [-6.27, 8.03, 22.79], [1.24, 4.98, 22.82], [-4.99, 6.48, 23.6], [-7.53, 6.57, 23.67], [-0.03, 3.98, 24.28], [2.53, 3.86, 24.26], [1.31, 2.36, 25.19], [-6.28, 5.47, 25.03], [-8.02, 5.89, 26.06], [-5.7, 7.18, 25.88], [-0.46, 4.41, 6.87], [-2.98, 3.42, 6.86], [-1.35, 2.94, 7.87], [-3.86, 4.88, 7.87], [2.49, 6.41, 8.68], [-0.03, 6.62, 8.68], [-2.48, 3.92, 9.29], [0.04, 3.9, 9.29], [-3.77, 2.38, 10.13], [3.79, 5.45, 10.13], [0.63, 5.87, 11.07], [-1.88, 1.95, 11.07], [-1.86, 4.57, 11.89], [-4.38, 3.25, 11.89], [-1.23, 2.79, 12.83], [-3.75, 5.03, 12.83], [-0.01, 1.24, 13.74], [-2.53, 1.36, 13.74], [-5.02, 3.97, 14.21], [-2.51, 3.85, 14.21], [-3.81, 2.42, 15.12], [3.75, 5.4, 15.12], [1.86, 5.86, 16.06], [-0.66, 1.96, 16.06], [-0.66, 4.57, 16.88], [-3.18, 3.25, 16.88], [-1.29, 2.79, 17.81], [-3.81, 5.03, 17.81], [2.53, 6.46, 18.73], [0.01, 6.58, 18.73], [-2.53, 3.97, 19.19], [-0.01, 3.85, 19.19], [-3.75, 2.42, 20.11], [3.81, 5.4, 20.11], [0.65, 5.86, 21.06], [-1.85, 1.97, 21.05], [-1.85, 4.57, 21.87], [-4.39, 3.25, 21.87], [-1.23, 2.83, 22.82], [-3.74, 5.0, 22.8], [0.04, 1.34, 23.75], [2.55, 6.51, 23.64], [-5.04, 3.95, 24.24], [-2.56, 3.78, 24.21], [-3.88, 2.27, 25.02], [3.76, 5.49, 24.99], [2.24, 6.17, 26.09], [-0.35, 1.62, 26.25], [-1.17, 5.14, 46.69], [-3.77, 5.84, 46.81], [0.97, 6.52, 46.56], [-6.51, 3.6, 45.96], [2.55, 6.54, 45.75], [-2.07, 3.06, 45.47], [-1.99, 6.41, 44.58], [-1.47, 8.11, 44.34], [-5.08, 5.72, 44.16], [-4.89, 2.8, 43.6], [-0.07, 3.87, 43.33], [-2.82, 4.38, 43.1], [0.87, 5.97, 41.85], [-1.9, 6.55, 41.66], [-2.06, 2.33, 41.36], [-4.33, 4.59, 40.88], [-2.98, 7.47, 40.58], [0.1, 3.93, 40.3], [0.06, 7.32, 39.57], [-4.41, 3.79, 39.29], [-3.06, 6.66, 38.98], [-2.81, 3.7, 38.51], [-5.49, 4.7, 38.21], [-0.7, 5.29, 38.02], [-2.08, 1.62, 36.77], [0.2, 7.42, 36.58], [-2.49, 8.41, 36.27], [-2.24, 5.46, 35.8], [-0.88, 8.33, 35.5], [-5.36, 4.8, 35.22], [-2.88, 2.98, 34.49], [-2.32, 4.65, 34.21], [-0.96, 7.53, 33.9], [-0.72, 4.57, 33.43], [-3.4, 5.57, 33.13], [1.39, 6.15, 32.94], [-2.65, 7.87, 31.54], [-2.63, 2.96, 31.52], [-5.38, 4.04, 31.47], [-0.16, 4.02, 29.2], [-3.8, 4.0, 30.62], [-3.23, 5.64, 30.23], [-1.16, 1.66, 28.81], [-0.5, 2.96, 27.75], [-4.13, 3.19, 29.11], [1.18, 3.41, 27.0], [-1.7, 3.94, 26.86], [1.44, 5.86, 28.38], [-8.73, 5.14, 46.69], [3.78, 5.84, 46.81], [-6.58, 6.52, 46.56], [1.04, 3.6, 45.96], [-5.01, 6.54, 45.75], [-4.59, 8.27, 45.47], [0.53, 1.2, 44.58], [1.05, 2.9, 44.34], [2.47, 5.72, 44.16], [2.67, 2.8, 43.6], [-2.59, 9.08, 43.33], [-5.34, 9.59, 43.1], [-6.69, 5.97, 41.85], [0.62, 1.34, 41.66], [-4.58, 7.55, 41.36], [3.22, 4.59, 40.88], [-0.46, 2.25, 40.58], [-2.42, 9.14, 40.3], [-7.5, 7.32, 39.57], [3.14, 3.79, 39.29], [-0.54, 1.45, 38.98], [-5.33, 8.92, 38.51], [2.07, 4.7, 38.21], [-8.26, 5.29, 38.02], [-4.59, 6.83, 36.77], [-7.36, 7.42, 36.58], [0.03, 3.2, 36.27], [-9.8, 5.46, 35.8], [1.63, 3.12, 35.5], [2.19, 4.8, 35.22], [-5.4, 8.19, 34.49], [-4.84, 9.87, 34.21], [1.56, 2.31, 33.9], [-8.27, 4.57, 33.43], [4.16, 5.57, 33.13], [-6.17, 6.15, 32.94], [0.01, 2.53, 31.34], [-5.47, 7.79, 31.06], [2.4, 4.65, 30.98], [-7.74, 6.05, 28.73], [-6.02, 9.39, 30.4], [0.37, 0.04, 30.73], [-2.64, 8.54, 29.03], [-7.68, 4.6, 27.74], [-6.16, 9.14, 28.68], [-6.03, 4.53, 26.98], [-3.94, 8.89, 26.76], [-4.79, 6.78, 28.23]], "largest_force_eV_per_A": 0.051}, "notes_on_the_results": {"warnings": ["The joined cell has rearranged, moving an atom of O in BaWO₄ by 3.1 Å, and another search could end elsewhere."]}, "run_times": ["structure search with the learned potential PET-MAD and D3 (240 atoms): 799 s on 16 vCPUs (AMD EPYC).", "r²SCAN+rVV10 potentials and edges of a bulk crystal in our DFT code, 2 runs (12 to 24 atoms): 6 to 12 s each on 16 vCPUs (AMD EPYC, Intel Xeon).", "HSE06 band edges of a bulk crystal in our DFT code (24 atoms): 25 s on 60 vCPUs (AMD EPYC).", "HSE06 band edges of a bulk crystal in our DFT code (12 atoms): 25 s on 16 vCPUs (Intel Xeon).", "r²SCAN+rVV10 relaxation of a slab in our DFT code, 3 runs (96 to 240 atoms): 70 to 2,156 s each on 16 vCPUs (Intel Xeon).", "r²SCAN+rVV10 single point of a slab in our DFT code, 3 runs (96 to 240 atoms): 38 to 485 s each on 16 vCPUs (Intel Xeon)."]}